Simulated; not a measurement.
{"formula": "Ca3P3N7", "space_group": "P2/c", "property": "orbital make-up of the electronic states", "method": {"name": "r²SCAN, with Löwdin's projections of the states", "program": "our DFT code", "known_error": "In our tests on 61 crystals, our DFT code and VASP agreed within 0.05 eV on a centre and 1 point on a share nine times in ten, but another choice of orbitals often changes a share by 10 to 60% of itself, and typically moves a centre by 0.1 eV, or by 0.3 for an early metal's d and 0.7 for a metal's p."}, "notes": ["Our DFT code projects the states on free atoms' orbitals, made orthogonal by Löwdin's method, and our own script averages over energy, so counts and shares are approximate.", "A shell's centre is the mean energy of the middle 80% of its filled states, over all its element's atoms, and its marks are the means around their 10% and 90% points. Its count includes its share of the bonds, so a formally empty shell has one too.", "What a shell has below the lowest energy that is counted, as in the 2s bands of N, O and F, is left out, so its count can be short.", "Energies are from the valence-band top, and states are counted down to −12 eV. A shell may have gaps between its marks, so its centre is a mean and needn't be a level. Weight in a distant band can pull a mark far out, and the centre too.", "The shares of the highest filled and the lowest empty state are means over any states that are degenerate with them. Those within 0.3 eV can differ, since a flatter band nearby can outweigh that state.", "The rest of the states lies in shells that aren't named, such as most elements' outer s, or in no orbital, as between the atoms. Most metals' empty p shells aren't projected on, so their neighbours' counts and shares take in part of that weight.", "The empty d shell of Ca is projected on for the shares, and not for the counts.", "The d shell of Ca is wide enough to take in part of the neighbours' states, so its weight in the filled states can be too high.", "The remaining notes are on the crystal's structure and ground state.", "The gap in r²SCAN is typically 20 to 30% too narrow, by our tests."], "values": {"filled_shells": {"P 3p": {"electrons_per_atom": 1.4, "centre_eV": -6.83, "lower_mark_eV": -10.0, "upper_mark_eV": -2.8}, "N 2p": {"electrons_per_atom": 4.5, "centre_eV": -3.25, "lower_mark_eV": -8.0, "upper_mark_eV": -0.9}}, "shares_within_0.3_eV_of_the_valence_band_top_percent": {"N 2p": 90, "Ca 3d": 5, "P 3p": 1, "the rest": 4}, "shares_within_0.3_eV_of_the_conduction_band_bottom_percent": {"Ca 3d": 79, "P 3p": 5, "N 2p": 5, "the rest": 12}, "shares_of_the_highest_filled_state_percent": {"N 2p": 93, "Ca 3d": 3, "P 3p": 1, "the rest": 3}, "shares_of_the_lowest_empty_state_percent": {"Ca 3d": 84, "N 2p": 4, "P 3p": 3, "the rest": 9}}, "structure": {"cell": {"a": 6.635, "b": 7.141, "c": 7.005, "beta": 104.67}, "sites": [["Ca", "2e", 0, 0.0276, 0.25], ["Ca", "4g", 0.2328, 0.4011, 0.935], ["P", "2f", 0.5, 0.1419, 0.25], ["P", "4g", 0.3197, 0.2102, 0.5754], ["N", "2f", 0.5, 0.6954, 0.25], ["N", "4g", 0.0969, 0.2886, 0.5728], ["N", "4g", 0.3192, 0.0196, 0.0976], ["N", "4g", 0.3791, 0.2805, 0.3684]], "relaxed_in": "r²SCAN", "starting_structure": "a guess, made by putting other elements into another crystal's structure, and relaxing or resizing it with learned potentials"}, "ground_state": {"method": "r²SCAN", "program": "our DFT code", "energy_above_hull_meV_per_atom": 16, "magnetic_order": "none"}, "run_times": {"this_property": ["Our DFT code, r²SCAN single point with density of states, 2 runs (26 atoms, 4×4×4 k-mesh, 576-point k-mesh for the density of states): 36 to 39 s each on 16 vCPUs (AMD EPYC).", "Of these, the runs added for the analysis of the shells (methods run: r²SCAN) used 10 vCPU-minutes.", "Of these, the runs added for the analysis of the band edges (methods run: r²SCAN) used 9.6 vCPU-minutes.", "A calculation may also rest on runs that weren't added for it."]}}